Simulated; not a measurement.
{"series": "Single impacts of H at 25 eV on bare faces of the class: metal, along the normal, aimed at a point 0.1 Å from the highest atom of the first element in the host's formula", "what_changes": "the material or face, and with it the cell", "about": "These values are gathered from the members' own records, and the series may have further members that aren't given here. A pair of members is compared in the methods that have both. The methods disagree on it if two put it in opposite orders, each by more than any stated margin, and it's otherwise too close to tell if one is within that margin. Signs are counted likewise. A percentage is null where the mean size is within the margin. Agreement between methods doesn't show that they're right.", "quantities": [{"quantity": "the share of its energy that the projectile takes away, in %", "methods_and_checks": ["Each value is from one trajectory of a neutral atom into a slab at rest, by Born–Oppenheimer dynamics in VASP in the functional that is named. It hasn't been checked against measurements. The periodic cells are small, which can change what leaves and the damage. Such cells were tested against much larger ones with Ar, on a learned potential. Where either cell lost an atom off its top, both lost as many in about 70%. The counts of broken bonds differed by 28% of their mean. Bonds are judged by distance."], "members": [{"member": "bare Cu(111)", "note": "In r²SCAN: The H is reflected, and keeps 23.61 eV (94.4% of its energy). Nothing else leaves within 82 fs. No bond is left broken or new. The share leaves out the H's loss to the metal's electrons, which may well be the larger. Its own record lists a doubt.", "r²SCAN": 94.4}, {"member": "bare Mo(110)", "note": "In r²SCAN: The H is reflected, and keeps 24.04 eV (96.2% of its energy). Nothing else leaves within 70 fs. No bond is left broken or new. The share leaves out the H's loss to the metal's electrons, which may well be the larger.", "r²SCAN": 96.2}, {"member": "bare Ru(0001)", "note": "In r²SCAN: The H is reflected, and keeps 24.13 eV (96.5% of its energy). Nothing else leaves within 70 fs. No bond is left broken or new. The share leaves out the H's loss to the metal's electrons, which may well be the larger. Its own record lists a doubt.", "r²SCAN": 96.5}, {"member": "bare W(110)", "note": "In r²SCAN: The H is reflected, and keeps 24.55 eV (98.2% of its energy). Nothing else leaves within 70 fs. No bond is left broken or new. The share leaves out the H's loss to the metal's electrons, which may well be the larger.", "r²SCAN": 98.2}]}, {"quantity": "the projectile's greatest depth beneath the host's highest atom, in Å", "methods_and_checks": ["Each value is from one trajectory of a neutral atom into a slab at rest, by Born–Oppenheimer dynamics in VASP in the functional that is named. It hasn't been checked against measurements."], "members": [{"member": "bare Cu(111)", "note": "Its own record lists a doubt.", "r²SCAN": -0.66}, {"member": "bare Mo(110)", "r²SCAN": -0.77}, {"member": "bare Ru(0001)", "note": "Its own record lists a doubt.", "r²SCAN": -0.76}, {"member": "bare W(110)", "r²SCAN": -0.8}]}, {"quantity": "the greatest kinetic energy of any of the slab's atoms, in eV", "methods_and_checks": ["Each value is from one trajectory of a neutral atom into a slab at rest, by Born–Oppenheimer dynamics in VASP in the functional that is named. It hasn't been checked against measurements."], "members": [{"member": "bare Cu(111)", "note": "Its own record lists a doubt.", "r²SCAN": 1.52}, {"member": "bare Mo(110)", "r²SCAN": 1.02}, {"member": "bare Ru(0001)", "note": "Its own record lists a doubt.", "r²SCAN": 0.97}, {"member": "bare W(110)", "r²SCAN": 0.52}]}, {"quantity": "the potential energy at the step with the greatest force on the projectile, in eV", "methods_and_checks": ["Single points in VASP on structures from one r²SCAN trajectory for each member, counted from the slab at rest and the projectile far away. All the methods share those structures, and what an impact leaves is partly chance, so their agreement doesn't make a jump between members a trend. No such energy has been checked against a measurement."], "members": [{"member": "bare Cu(111)", "note": "Its own record lists a doubt.", "r²SCAN": 24.31, "r²SCAN+rVV10": 24.28, "PBEsol": 24.28, "RPBE": 24.82}, {"member": "bare Mo(110)", "r²SCAN": 24.62, "r²SCAN+rVV10": 24.62, "PBEsol": 24.54, "RPBE": 24.84}, {"member": "bare Ru(0001)", "note": "Its own record lists a doubt.", "r²SCAN": 24.67, "r²SCAN+rVV10": 24.66, "PBEsol": 24.74, "RPBE": 25.06}, {"member": "bare W(110)", "r²SCAN": 24.71, "r²SCAN+rVV10": 24.7, "PBEsol": 24.66, "RPBE": 25.1}], "agreement": {"margin": 0.2, "all methods": {"on_each_member's_sign": {"agree": 4, "disagree": 0}, "on_each_pair's_order": {"agree": 2, "disagree": 0, "too_close_to_tell": 4}}, "r²SCAN+rVV10 against r²SCAN": {"on_each_member's_sign": {"agree": 4, "disagree": 0}, "on_each_pair's_order": {"agree": 3, "disagree": 0, "too_close_to_tell": 3}, "mean_difference": -0.0125, "mean_absolute_difference_as_percent_of_the_mean_size": 0.1, "mean_absolute_difference_in_changes_between_members_as_percent_of_their_mean_size": 7.2}, "PBEsol against r²SCAN": {"on_each_member's_sign": {"agree": 4, "disagree": 0}, "on_each_pair's_order": {"agree": 3, "disagree": 0, "too_close_to_tell": 3}, "mean_difference": -0.0225, "mean_absolute_difference_as_percent_of_the_mean_size": 0.2, "mean_absolute_difference_in_changes_between_members_as_percent_of_their_mean_size": 37.6}, "RPBE against r²SCAN": {"on_each_member's_sign": {"agree": 4, "disagree": 0}, "on_each_pair's_order": {"agree": 2, "disagree": 0, "too_close_to_tell": 4}, "mean_difference": 0.377, "mean_absolute_difference_as_percent_of_the_mean_size": 1.5, "mean_absolute_difference_in_changes_between_members_as_percent_of_their_mean_size": 69.6}}}]}